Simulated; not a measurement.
{"formula": "La3GdN4", "space_group": "P1", "property": "magnetic ordering temperature, exchange couplings and magnons", "method": {"name": "r²SCAN fit to collinear orders' energies, with a classical Monte Carlo", "program": "The DFT code and UppASD 6.0.2", "known_error": "Our tests had too few crystals with such spins to give its error."}, "notes": ["These values belong to the calculated collinear order, which may well not be the real one, and another order would have others.", "The couplings are from the energies of collinear orders, with the relaxed crystal held. 24 runs were made, in cells of up to 32 atoms. The k-meshes have 32 to 64 points.", "The model leaves out anisotropy, which can hold a collinear order against a small gain.", "The Curie–Weiss temperature is much rougher than an ordering temperature, and can have the wrong sign where couplings compete.", "A coupling's neighbours are the number of such pairs that an atom of its first site has, on average.", "With the same couplings, quantum spins S would have mean-field and Curie–Weiss temperatures (S + 1)/S times as large as these classical ones.", "The model leaves out the spins' dipolar energy, which matters where they order at a few kelvin.", "An element's sites are numbered as they come in the structure.", "The remaining notes are on the crystal's structure and ground state.", "r²SCAN can choose the wrong magnetic order, or give one to a crystal that really has none."], "caution": "Some of these results are doubtful; see the notes after them.", "values": {"curie_temperature_K": null, "mean_field_temperature_K": null, "curie_weiss_temperature_K": 6.8, "model_keeps_the_order": false, "magnon_bandwidth_meV": null, "mean_spins_with_what_they_induce_μB": {"Gd1": 7.0, "Gd2": 7.0}, "chief_couplings": [{"pair": "Gd1–Gd2", "distance_Å": 3.64, "neighbours": 1, "J_meV": 0.95}, {"pair": "Gd1–Gd2", "distance_Å": 3.65, "neighbours": 1, "J_meV": 0.88}, {"pair": "Gd2–Gd2", "distance_Å": 6.35, "neighbours": 2, "J_meV": -0.04}, {"pair": "Gd1–Gd1", "distance_Å": 7.48, "neighbours": 2, "J_meV": -0.04}]}, "structure": {"cell": {"a": 6.344, "b": 6.352, "c": 7.482, "alpha": 90.3, "beta": 90.3, "gamma": 108.05}, "sites": [["La", "1a", 0, 0, 0], ["La", "1a", -0.0027, 0.4975, 0.7503], ["La", "1a", 0.4966, 0.4973, 0.5058], ["La", "1a", 0.4997, 0.9993, 0.2562], ["La", "1a", 0.5025, 0.5027, 0.9983], ["La", "1a", 1.0018, 0.5024, 0.2575], ["Gd", "1a", 0.0009, 0.9993, 0.5082], ["Gd", "1a", 0.5011, 0, 0.7479], ["N", "1a", 0.2058, 0.2095, 0.2703], ["N", "1a", 0.217, 0.7142, 0.0064], ["N", "1a", 0.2218, 0.7324, 0.5073], ["N", "1a", 0.2236, 0.2122, 0.7443], ["N", "1a", 0.7073, 0.2108, -0.0077], ["N", "1a", 0.7209, 0.7316, 0.7545], ["N", "1a", 0.7223, 0.2107, 0.5175], ["N", "1a", 0.7182, 0.7155, 0.2562]], "relaxed_in": "r²SCAN", "starting_structure": "a guess, made by putting other elements into another crystal's structure, and relaxing or resizing it with learned potentials"}, "ground_state": {"method": "r²SCAN", "program": "dft", "energy_above_hull_meV_per_atom": 23, "magnetic_order": "ferromagnetic", "kind_of_order_is_decided_in_this_method": false}, "notes_on_the_results": {"notes": ["They are fitted to E = −Σ J e·e over pairs of unit vectors, so a positive J favours parallel spins. There are 14 couplings, out to 7.5 Å, which take in those of longer bonds. Of the couplings, 10 are too small to tell from none, and taken as none. The fit misses the energies by 0.02 meV per spin, where those energies span 1.9 meV per spin. With only 8 of the couplings it misses by 0.02, so the others may be standing in for something else, and the results are rough.", "All of one atom's couplings add up to: Gd1 +1.75, Gd2 +1.76 meV.", "Cooled in UppASD, the model ends in another collinear order, 0.08 meV per spin below this order. That gain is 8.0% of the cooled state's energy. In that state the Gd2–Gd2 pairs at 6.35 Å that are parallel in this order have a mean cosine of −1.00, and the Gd1–Gd1 pairs at 7.48 Å that are parallel in this order have a mean cosine of −1.00.", "In a classical Monte Carlo (UppASD) the cooled state orders at 2.0 K, against 7.4 K in mean field. Since that state isn't the collinear order that was calculated, neither of its temperatures is given as a value.", "The remaining notes are on the crystal's structure and ground state.", "The crystal's structure is within 0.1 Å of space group Pc.", "The magnetic order is undecided, since the lowest states are too close to rank with confidence.", "The gap depends on the order: in r²SCAN and on the same k-points, another state, with opposed spins and no net moment, has a gap that is 0.09 eV wider.", "At its size, the gap in r²SCAN is typically 20 to 40% too narrow, by our tests, and can be under half the real one."]}, "run_times": {"this_property": ["r²SCAN single point, 24 runs (spin-polarised): from 13 s (16 atoms, 64 k-points) to 2.7 min (32 atoms, 36 k-points) on 16 vCPUs, summing to 18 min.", "UppASD, classical Heisenberg Monte Carlo temperature scan with the model's ground state (2 spins and 4 couplings per cell, supercells of some thousands of spins): 25 s on 16 vCPUs (AMD EPYC).", "Together these used 4.8 vCPU-hours."]}}